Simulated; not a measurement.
{"series": "Pairs of vanadium on a site of Si with a defect on a site of Si in 4H-SiC, at the charge +2", "what_changes": "the partner", "about": "These values are gathered from the members' own records, and the series may have further members that aren't given here. A pair of members is compared in the methods that have both. The methods disagree on it if two put it in opposite orders, each by more than any stated margin, and it's otherwise too close to tell if one is within that margin. Signs are counted likewise. A percentage is null where the mean size is within the margin. Agreement between methods doesn't show that they're right.", "quantities": [{"quantity": "the relaxation volume with the Fermi level tied to the conduction band's edge, in Å³", "methods_and_checks": ["Plane-wave PAW DFT, from supercells' stresses, with each method on its own lattice. Against measurements, and as a share of their mean size, HSE06 missed the volumes of 12 dopants in Si, Ge, GaAs and diamond by 20% on average, the pressure shifts of 16 levels in Si, Ge, GaAs and InP by 19%, and the traceless dipoles of 6 defects in Si and diamond by 26%, with every clear sign right. Most of those levels' shifts are largely the band's own. No other host was checked, and so no oxide or nitride."], "members": [{"member": "As on a site of Si", "note": "In the search this pair lay above its separated parts at every Fermi level, so it isn't bound, and would last only while they can't move.", "HSE06": 4.7, "DD-r²SCAN": 5.0, "r²SCAN": 5.3}, {"member": "P on a site of Si", "note": "In the search this pair lay above its separated parts at every Fermi level, so it isn't bound, and would last only while they can't move.", "HSE06": 0.2, "DD-r²SCAN": 0.5, "r²SCAN": 0.7}], "agreement": {"margin": 0.7, "all methods": {"on_each_member's_sign": {"agree": 1, "disagree": 0, "too_close_to_tell": 1}, "on_each_pair's_order": {"agree": 1, "disagree": 0}}, "DD-r²SCAN against HSE06": {"on_each_member's_sign": {"agree": 1, "disagree": 0, "too_close_to_tell": 1}, "on_each_pair's_order": {"agree": 1, "disagree": 0}, "mean_difference": 0.3, "mean_absolute_difference_as_percent_of_the_mean_size": 12.2, "mean_absolute_difference_in_changes_between_members_as_percent_of_their_mean_size": 0.0}, "r²SCAN against HSE06": {"on_each_member's_sign": {"agree": 1, "disagree": 0, "too_close_to_tell": 1}, "on_each_pair's_order": {"agree": 1, "disagree": 0}, "mean_difference": 0.55, "mean_absolute_difference_as_percent_of_the_mean_size": 22.4, "mean_absolute_difference_in_changes_between_members_as_percent_of_their_mean_size": 2.2}}}]}